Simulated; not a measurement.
{"formula": "HfPt7Si2", "space_group": "I4/mmm", "property": "Bader charges", "method": {"name": "r²SCAN, with Bader's analysis of the density", "program": "our DFT code", "known_error": "In our tests on over 100 crystals, our DFT code's and VASP's mean charges of an element differed by 0.01 e in the median, and by about 0.3 e at most, in perchlorates, where our DFT code's match a calculation with all the electrons."}, "notes": ["Sites are numbered by element in the order of the structure's list, and are given only where an element's atoms differ by 0.05 e or more.", "A Bader charge is not an oxidation state: in a salt it's usually smaller, and in an alloy it also counts how the atoms share the space.", "Our own script averages the atoms' charges, and gives any maximum of the density on a bond between two like atoms of a non-metal or metalloid to those atoms.", "Electrons between the atoms, as in an electride, count as an atom's unless the density has a maximum there.", "The values leave out spin–orbit coupling."], "structure": {"cell": {"a": 3.985, "c": 19.749}, "sites": [["Hf", "2a", 0, 0, 0], ["Pt", "2b", 0, 0, 0.5], ["Pt", "4d", 0, 0.5, 0.25], ["Pt", "8g", 0, 0.5, 0.1032], ["Si", "4e", 0, 0, 0.3242]], "relaxed_in": "r²SCAN", "starting_structure": "a guess, made by putting other elements into another crystal's structure, and relaxing or resizing it with learned potentials"}, "values": {"mean_charges_e": {"Hf": 2.02, "Pt": -0.74, "Si": 1.58}, "charges_of_unlike_sites_e": {"Pt1": -0.69, "Pt2": -0.74, "Pt3": -0.75}, "mean_basin_volumes_Å3": {"Hf": 11.4, "Pt": 18.6, "Si": 7.6}}, "ground_state": {"method": "r²SCAN", "program": "our DFT code", "energy_above_hull_meV_per_atom": 5, "magnetic_order": "none"}, "run_times": {"this_property": ["Our DFT code, r²SCAN single point with Bader charges (10 atoms, 675 k-points): 38 s on 4 vCPUs (AMD EPYC)."]}}